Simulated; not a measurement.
{"material": "Fm-3m PbSe(111) on P-3m1 La₂O₃(0001)", "family": "junctions of semiconductors and insulators", "design": {"substrate": "La2O3", "film": "PbSe", "fit": 1}, "method": "One abrupt interface between two stoichiometric slabs in vacuum, at 0 K, with the film strained to the substrate. Indices are on the axes of each space group's standard setting. Each crystal was relaxed beforehand in r²SCAN+rVV10 in VASP. The learned potential PET-MAD ranked its faces and endings, and with D3 chose the arrangement, and but for magnetic metals and some other magnets set the film's thinning and inner displacements and each slab's far face, which DFT holds as they are. r²SCAN+rVV10 in our DFT code (PAW, 480 eV, dipole correction) relaxed up to 6 Å on each side of the interface, and the same atoms of each slab alone, for up to three pairs of endings. The values are those of the pair with the highest work of separation less the cost of its two cuts, which is the potential's less what the bare slabs gain in DFT. Band edges are those of the unstrained bulk crystals in HSE06, plus any spin–orbit shift, lined up by the atoms' potentials in each slab's middle, and followed to the interface along any field there. The spin–orbit shifts of PbSe are HSE06's own, on that build. They're how far the whole zone's edges move, against the mean potential, when the coupling is turned on. The spin–orbit shifts of La₂O₃ are from r²SCAN in VASP.", "check_against_measurements": {"summary": "The valence offsets were compared with published measurements on 103 pairs, whatever face was measured, and the conduction offsets on 40, many of them derived from measured gaps. They were 0.91 and 0.93 eV off (root mean square). Half of the valence offsets were within 0.38 eV, but 19 missed by over 1 eV, and the worst by 3.9 eV. Sorted afterwards, those with a face that is said to be made neutral by a partly filled plane, or with a warning of a field, did no better than predicting no change, and those with a gap of over 6 eV were about 1.2 eV off. The work and the dipole are unchecked. About a fifth of the library was added after this comparison: most of its magnets, ordered alloys and semimetals, every crystal of over 24 atoms, and those with Pr, Nd or a noble gas.", "properties": {"valence offset": {"bar": "missed, with a mean error in a change of 0.92 eV, against a bar of 0.35 and 1.76 for predicting no change", "least_change_taken_as_resolved": "0.95 eV"}, "conduction offset": {"bar": "missed, with a mean error in a change of 0.70 eV, against a bar of 0.35 and 1.42 for predicting no change", "least_change_taken_as_resolved": "0.95 eV"}}}, "known_limit": "Our DFT code often warns that a k-mesh, which is shifted off Γ, lacks the crystal's symmetry. For 107 bulk crystals with that warning, the HSE06 gaps were within 0.1 eV of VASP's. Its effect on the slabs is untested.", "warnings": ["Nothing tests how far the two crystals would react in time, or whether this interface could be grown. Other faces, endings or oxygen contents can give very different values."], "caution": "Some of these results are doubtful; see the notes after them.", "substrate": {"formula": "La2O3", "space_group": "P-3m1", "lattice_lengths_A": [3.924, 3.924, 6.077], "face": "(0001)", "cells_in_the_ending": 1, "outer_planes_before_relaxing": "O, La at 0.7 Å, O at 2.1 Å", "on_the_relaxed_bare_face": "each element's outermost atom lies at a depth of 0.0 Å for O and 0.6 Å for La", "hse06_gap_eV": 5.27, "r2scan_rvv10_gap_without_spin_orbit_coupling_eV": 4.18, "spin_orbit_coupling_included": true, "bare_ionisation_energy_eV": 6.37, "bare_electron_affinity_eV": 1.09}, "film": {"formula": "PbSe", "space_group": "Fm-3m", "lattice_lengths_A": [6.145, 6.145, 6.145], "face": "(111)", "cells_in_the_ending": 2, "outer_planes_before_relaxing": "Pb, Se₂ at 1.8 Å", "on_the_relaxed_bare_face": "each element's outermost atom lies at a depth of 0.0 Å for Pb and 1.3 Å for Se", "note": "The lattice lengths are the unstrained crystal's, and the bare levels the strained film's.", "hse06_gap_eV": 0.15, "r2scan_rvv10_gap_without_spin_orbit_coupling_eV": 0.57, "spin_orbit_coupling_included": true, "bare_ionisation_energy_eV": 4.19, "bare_electron_affinity_eV": 4.04}, "fit": "6 cells of PbSe(111) on 8 of La₂O₃(0001), with [11-2] along [11-20], in 106.7 Å² and 204 atoms; the film is strained by +4.3% and +4.3% in the plane and −5.3% along its normal", "values": {"valence_offset_eV": 2.58, "conduction_offset_eV": -2.54, "work_of_separation_J_per_m2": 0.3, "shortest_distance_across_A": 2.46, "interface_dipole_eV": 0.4, "alignment": "straddling (type I), with the lower conduction edge in PbSe and the higher valence edge in PbSe"}, "standard_errors": {}, "definitions": {"valence_offset_eV": "The film's valence edge less the substrate's.", "conduction_offset_eV": "The film's conduction edge less the substrate's.", "work_of_separation_J_per_m2": "The energy to part the interface into two relaxed slabs, with the film still strained.", "shortest_distance_across_A": "The shortest distance between an atom of the substrate and one of the film.", "interface_dipole_eV": "How far joining raises the film's levels against the substrate's, from where a common vacuum level puts them."}, "search": ["the learned potential PET-MAD, with D3's dispersion, relaxed 32 placings, and has a work of separation of 0.37 J/m² for this one", "La₂O₃ ends, before relaxing and in one cell of its face, in O, La at 0.7 Å, O at 2.1 Å", "PbSe(111) is made neutral by a partly filled outer plane, and ends, before relaxing and in 2 cells of its face, in Pb, Se₂ at 1.8 Å"], "other_endings": [], "bonding": "shortest distance across 2.46 Å (Pb–O, the film's atom first); contacts within 1.17 times their covalent radii and 0.7 Å of both atoms' shortest: Pb–O 0.9 per nm² at 2.46 Å, Pb–La 1.9 per nm² at 3.37–3.50 Å, Se–La 0.9 per nm² at 3.71 Å", "structure": {"cell_A": [[7.848, 0.0, 0.0], [0.0, 13.593, 0.0], [0.0, 0.0, 56.0]], "symbols": "O La O La O O La O La O O La O La O O La O La O O La O La O O La O La O O La O La O O La O La O O La O La O O La O La O O La O La O O La O La O O La O La O O La O La O O La O La O O La O La O O La O La O O La O La O O La O La O O La O La O O La O La O O La O La O O La O La O O La O La O Pb Se Se Pb Pb Se Se Pb Pb Se Se Pb Pb Se Se Pb Pb Se Se Pb Pb Se Se Pb Pb Se Se Pb Pb Se Se Pb Pb Se Se Pb Pb Se Se Pb Pb Se Se Pb Pb Se Se Pb Pb Se Se Pb Pb Se Se Pb Pb Se Se Pb Pb Se Se Pb Pb Se Se Pb Pb Se Se Pb Pb Se Se Pb Pb Se Se Pb Pb Se Se Pb", "substrate_atoms": 120, "positions_from_the_learned_potential_A": [[7.85, 2.26, 7.12], [1.96, 1.13, 7.75], [0.0, 0.01, 9.28], [7.85, 2.26, 10.78], [1.96, 1.13, 11.45], [-0.0, 2.27, 13.22], [1.96, 1.13, 13.87], [0.0, 0.0, 15.37], [-0.0, 2.27, 16.86], [1.96, 1.13, 17.51], [0.01, 2.28, 19.27], [1.95, 1.13, 19.96], [7.82, 0.09, 21.44], [0.0, 2.25, 22.98], [1.94, 1.14, 23.62], [3.92, 2.26, 7.12], [5.88, 1.13, 7.75], [3.93, 0.01, 9.28], [3.92, 2.26, 10.78], [5.89, 1.13, 11.45], [3.92, 2.27, 13.22], [5.89, 1.13, 13.87], [3.92, -0.0, 15.37], [3.92, 2.27, 16.86], [5.89, 1.13, 17.51], [3.91, 2.27, 19.28], [5.89, 1.17, 19.94], [3.89, 0.02, 21.49], [3.88, 2.27, 23.0], [5.85, 1.13, 23.68], [1.96, 5.66, 7.12], [3.92, 4.53, 7.75], [1.96, 3.4, 9.28], [1.96, 5.66, 10.78], [3.93, 4.53, 11.45], [1.96, 5.66, 13.22], [3.92, 4.53, 13.87], [1.96, 3.4, 15.37], [1.96, 5.66, 16.86], [3.92, 4.53, 17.51], [1.97, 5.66, 19.29], [3.91, 4.51, 19.95], [1.97, 3.38, 21.47], [1.96, 5.67, 23.07], [3.96, 4.56, 23.55], [7.85, 9.06, 7.12], [1.96, 7.92, 7.75], [0.0, 6.8, 9.28], [7.85, 9.06, 10.78], [1.96, 7.93, 11.45], [-0.0, 9.06, 13.22], [1.96, 7.93, 13.87], [-0.0, 6.8, 15.37], [-0.0, 9.06, 16.86], [1.96, 7.93, 17.51], [0.01, 9.07, 19.31], [1.98, 7.92, 19.96], [7.83, 6.81, 21.44], [0.06, 9.1, 22.8], [1.92, 7.93, 23.57], [5.88, 5.66, 7.12], [7.85, 4.53, 7.75], [5.89, 3.4, 9.28], [5.88, 5.66, 10.78], [0.0, 4.53, 11.45], [5.89, 5.66, 13.22], [7.85, 4.53, 13.87], [5.89, 3.4, 15.37], [5.89, 5.66, 16.86], [7.85, 4.53, 17.51], [5.88, 5.66, 19.31], [0.01, 4.52, 19.95], [5.89, 3.37, 21.43], [5.88, 5.69, 22.81], [7.83, 4.53, 23.56], [3.92, 9.06, 7.12], [5.88, 7.92, 7.75], [3.93, 6.8, 9.28], [3.92, 9.06, 10.78], [5.89, 7.93, 11.45], [3.92, 9.06, 13.22], [5.89, 7.93, 13.87], [3.92, 6.8, 15.37], [3.92, 9.06, 16.86], [5.89, 7.93, 17.51], [3.92, 9.06, 19.26], [5.87, 7.94, 19.93], [3.96, 6.84, 21.47], [3.89, 9.07, 23.12], [5.92, 7.91, 23.67], [1.96, 12.46, 7.12], [3.92, 11.32, 7.75], [1.96, 10.2, 9.28], [1.96, 12.46, 10.78], [3.93, 11.33, 11.45], [1.96, 12.46, 13.22], [3.92, 11.33, 13.87], [1.96, 10.2, 15.37], [1.96, 12.46, 16.86], [3.92, 11.33, 17.51], [1.96, 12.46, 19.28], [3.9, 11.3, 19.96], [2.0, 10.17, 21.45], [2.0, 12.49, 23.1], [3.98, 11.34, 23.57], [5.88, 12.46, 7.12], [7.85, 11.32, 7.75], [5.89, 10.2, 9.28], [5.88, 12.46, 10.78], [0.0, 11.33, 11.45], [5.89, 12.46, 13.22], [7.85, 11.33, 13.87], [5.89, 10.2, 15.37], [5.89, 12.46, 16.86], [7.85, 11.33, 17.51], [5.88, 12.46, 19.33], [0.01, 11.34, 19.93], [5.88, 10.18, 21.44], [5.88, 12.42, 22.76], [7.85, 11.34, 23.47], [5.13, 2.04, 48.88], [7.44, 2.03, 47.41], [3.9, 4.3, 47.53], [2.44, 2.04, 45.71], [6.37, 4.3, 45.81], [4.88, 2.03, 44.03], [1.2, 4.3, 44.1], [7.62, 2.03, 42.36], [3.7, 4.3, 42.36], [2.39, 2.03, 40.68], [6.31, 4.3, 40.68], [5.01, 2.03, 39.0], [1.08, 4.3, 39.0], [7.62, 2.03, 37.32], [3.7, 4.3, 37.32], [2.39, 2.03, 35.64], [6.31, 4.3, 35.64], [5.01, 2.03, 33.96], [1.08, 4.3, 33.96], [7.62, 2.03, 32.28], [3.7, 4.3, 32.28], [2.37, 2.08, 30.67], [6.35, 4.33, 30.63], [4.84, 2.01, 28.88], [1.08, 4.33, 29.0], [7.53, 2.03, 27.09], [3.66, 4.24, 27.32], [6.05, 4.12, 25.86], [5.13, 6.57, 48.88], [7.44, 6.56, 47.41], [3.9, 8.83, 47.53], [2.44, 6.57, 45.71], [6.37, 8.83, 45.81], [4.88, 6.57, 44.03], [1.2, 8.83, 44.1], [7.62, 6.57, 42.36], [3.7, 8.83, 42.36], [2.39, 6.57, 40.68], [6.31, 8.83, 40.68], [5.01, 6.57, 39.0], [1.08, 8.83, 39.0], [7.62, 6.57, 37.32], [3.7, 8.83, 37.32], [2.39, 6.57, 35.64], [6.31, 8.83, 35.64], [5.01, 6.57, 33.96], [1.08, 8.83, 33.96], [7.62, 6.57, 32.28], [3.7, 8.83, 32.28], [2.33, 6.54, 30.58], [6.45, 8.83, 30.55], [4.91, 6.48, 28.75], [1.02, 8.98, 28.99], [7.47, 6.21, 27.1], [4.07, 8.83, 26.81], [6.6, 8.66, 25.89], [5.13, 11.1, 48.88], [7.44, 11.1, 47.41], [3.9, 13.36, 47.53], [2.44, 11.1, 45.71], [6.37, 13.36, 45.81], [4.88, 11.1, 44.03], [1.2, 13.36, 44.1], [7.62, 11.1, 42.36], [3.7, 13.36, 42.36], [2.39, 11.1, 40.68], [6.31, 13.36, 40.68], [5.01, 11.1, 39.0], [1.08, 13.36, 39.0], [7.62, 11.1, 37.32], [3.7, 13.36, 37.32], [2.39, 11.1, 35.64], [6.31, 13.36, 35.64], [5.01, 11.1, 33.96], [1.08, 13.36, 33.96], [7.62, 11.1, 32.28], [3.7, 13.36, 32.28], [2.33, 11.06, 30.57], [6.39, 13.34, 30.62], [5.01, 11.12, 28.66], [1.04, 13.31, 28.94], [7.67, 11.23, 27.34], [3.78, 13.44, 27.14], [6.25, 13.46, 25.9]], "relaxed_positions_A": [[7.85, 2.26, 7.12], [1.96, 1.13, 7.75], [0.0, 0.01, 9.28], [7.85, 2.26, 10.78], [1.96, 1.13, 11.45], [0.0, 2.27, 13.22], [1.96, 1.13, 13.87], [0.0, 0.0, 15.37], [0.0, 2.27, 16.86], [1.96, 1.13, 17.51], [0.0, 2.28, 19.27], [1.96, 1.14, 19.97], [7.83, 0.09, 21.43], [-0.0, 2.25, 22.98], [1.95, 1.14, 23.57], [3.92, 2.26, 7.12], [5.88, 1.13, 7.75], [3.93, 0.01, 9.28], [3.92, 2.26, 10.78], [5.89, 1.13, 11.45], [3.92, 2.27, 13.22], [5.89, 1.13, 13.87], [3.92, 0.0, 15.37], [3.92, 2.27, 16.86], [5.89, 1.13, 17.51], [3.92, 2.27, 19.28], [5.89, 1.17, 19.95], [3.89, 0.03, 21.46], [3.89, 2.27, 22.99], [5.86, 1.12, 23.62], [1.96, 5.66, 7.12], [3.92, 4.53, 7.75], [1.96, 3.4, 9.28], [1.96, 5.66, 10.78], [3.93, 4.53, 11.45], [1.96, 5.66, 13.22], [3.92, 4.53, 13.87], [1.96, 3.4, 15.37], [1.96, 5.66, 16.86], [3.92, 4.53, 17.51], [1.97, 5.66, 19.3], [3.92, 4.51, 19.97], [1.97, 3.37, 21.44], [1.96, 5.68, 23.05], [3.95, 4.56, 23.47], [7.85, 9.06, 7.12], [1.96, 7.92, 7.75], [0.0, 6.8, 9.28], [7.85, 9.06, 10.78], [1.96, 7.93, 11.45], [0.0, 9.06, 13.22], [1.96, 7.93, 13.87], [0.0, 6.8, 15.37], [0.0, 9.06, 16.86], [1.96, 7.93, 17.51], [0.01, 9.07, 19.32], [1.99, 7.92, 19.96], [7.82, 6.82, 21.44], [0.05, 9.1, 22.8], [1.92, 7.94, 23.52], [5.88, 5.66, 7.12], [7.85, 4.53, 7.75], [5.89, 3.4, 9.28], [5.88, 5.66, 10.78], [0.0, 4.53, 11.45], [5.89, 5.66, 13.22], [7.85, 4.53, 13.87], [5.89, 3.4, 15.37], [5.89, 5.66, 16.86], [7.85, 4.53, 17.51], [5.88, 5.66, 19.32], [0.01, 4.52, 19.96], [5.89, 3.37, 21.42], [5.89, 5.69, 22.82], [7.85, 4.54, 23.49], [3.92, 9.06, 7.12], [5.88, 7.92, 7.75], [3.93, 6.8, 9.28], [3.92, 9.06, 10.78], [5.89, 7.93, 11.45], [3.92, 9.06, 13.22], [5.89, 7.93, 13.87], [3.92, 6.8, 15.37], [3.92, 9.06, 16.86], [5.89, 7.93, 17.51], [3.92, 9.06, 19.26], [5.87, 7.95, 19.94], [3.96, 6.86, 21.46], [3.9, 9.06, 23.11], [5.93, 7.92, 23.67], [1.96, 12.46, 7.12], [3.92, 11.32, 7.75], [1.96, 10.2, 9.28], [1.96, 12.46, 10.78], [3.93, 11.33, 11.45], [1.96, 12.46, 13.22], [3.92, 11.33, 13.87], [1.96, 10.2, 15.37], [1.96, 12.46, 16.86], [3.92, 11.33, 17.51], [1.96, 12.46, 19.29], [3.9, 11.3, 19.97], [2.0, 10.17, 21.43], [1.99, 12.49, 23.06], [3.97, 11.35, 23.51], [5.88, 12.46, 7.12], [7.85, 11.32, 7.75], [5.89, 10.2, 9.28], [5.88, 12.46, 10.78], [0.0, 11.33, 11.45], [5.89, 12.46, 13.22], [7.85, 11.33, 13.87], [5.89, 10.2, 15.37], [5.89, 12.46, 16.86], [7.85, 11.33, 17.51], [5.88, 12.46, 19.34], [0.02, 11.34, 19.94], [5.87, 10.15, 21.43], [5.88, 12.44, 22.76], [7.84, 11.34, 23.41], [5.12, 2.01, 48.88], [7.42, 2.01, 47.41], [3.89, 4.28, 47.53], [2.43, 2.01, 45.71], [6.36, 4.28, 45.81], [4.86, 2.01, 44.03], [1.19, 4.28, 44.1], [7.61, 2.01, 42.36], [3.69, 4.28, 42.36], [2.38, 2.01, 40.68], [6.3, 4.28, 40.68], [4.99, 2.01, 39.0], [1.07, 4.28, 39.0], [7.61, 2.01, 37.32], [3.69, 4.28, 37.32], [2.38, 2.01, 35.64], [6.3, 4.28, 35.64], [4.99, 2.01, 33.96], [1.07, 4.28, 33.96], [7.61, 2.01, 32.28], [3.69, 4.28, 32.28], [2.36, 2.03, 30.64], [6.35, 4.31, 30.61], [4.84, 1.98, 28.92], [1.07, 4.29, 29.0], [7.55, 1.99, 27.12], [3.67, 4.2, 27.31], [6.07, 4.08, 25.92], [5.12, 6.54, 48.88], [7.42, 6.54, 47.41], [3.89, 8.81, 47.53], [2.43, 6.54, 45.71], [6.36, 8.81, 45.81], [4.86, 6.54, 44.03], [1.19, 8.81, 44.1], [7.61, 6.54, 42.36], [3.69, 8.81, 42.36], [2.38, 6.54, 40.68], [6.3, 8.81, 40.68], [4.99, 6.54, 39.0], [1.07, 8.81, 39.0], [7.61, 6.54, 37.32], [3.69, 8.81, 37.32], [2.38, 6.54, 35.64], [6.3, 8.81, 35.64], [4.99, 6.54, 33.96], [1.07, 8.81, 33.96], [7.61, 6.54, 32.28], [3.69, 8.81, 32.28], [2.33, 6.55, 30.55], [6.43, 8.79, 30.54], [4.9, 6.46, 28.76], [1.01, 8.92, 28.97], [7.49, 6.2, 27.09], [4.03, 8.79, 26.81], [6.58, 8.65, 25.93], [5.12, 11.08, 48.88], [7.42, 11.07, 47.41], [3.89, 13.34, 47.53], [2.43, 11.08, 45.71], [6.36, 13.34, 45.81], [4.86, 11.07, 44.03], [1.19, 13.34, 44.1], [7.61, 11.07, 42.36], [3.69, 13.34, 42.36], [2.38, 11.07, 40.68], [6.3, 13.34, 40.68], [4.99, 11.07, 39.0], [1.07, 13.34, 39.0], [7.61, 11.07, 37.32], [3.69, 13.34, 37.32], [2.38, 11.07, 35.64], [6.3, 13.34, 35.64], [4.99, 11.07, 33.96], [1.07, 13.34, 33.96], [7.61, 11.07, 32.28], [3.69, 13.34, 32.28], [2.34, 11.01, 30.55], [6.37, 13.32, 30.62], [4.97, 11.06, 28.68], [1.03, 13.28, 28.96], [7.65, 11.21, 27.33], [3.77, 13.4, 27.19], [6.25, 13.4, 25.97]], "largest_force_eV_per_A": 0.07}, "notes_on_the_results": {"warnings": ["PbSe's bare levels, and so the dipole, are those of its partly filled plane, and may be far from a real surface's. So may the line-up, where the crystals hardly bond.", "Spin–orbit coupling may close or invert PbSe's gap, so its edges may be out by a few tenths of an eV.", "The comparison with measurements had no search of the whole zone, and took every spin–orbit shift from r²SCAN, so it doesn't test how the edges of PbSe are found here."]}, "run_times": ["structure search with the learned potential PET-MAD and D3 (204 atoms): 451 s on 16 vCPUs (AMD EPYC).", "r²SCAN+rVV10 potentials and edges of a bulk crystal in our DFT code, 2 runs (2 to 5 atoms): 4 to 6 s each on 16 vCPUs (AMD EPYC).", "HSE06 band edges of a bulk crystal in our DFT code, 2 runs (2 to 5 atoms): 6 to 7 s each on 16 vCPUs (AMD EPYC).", "r²SCAN+rVV10 relaxation of a slab in our DFT code, 3 runs (84 to 204 atoms): 68 to 896 s each on 16 vCPUs (AMD EPYC, Intel Xeon).", "r²SCAN+rVV10 single point of a slab in our DFT code, 3 runs (84 to 204 atoms): 91 to 463 s each on 16 vCPUs (AMD EPYC, Intel Xeon).", "HSE06 band edges of La₂O₃, at listed points and over the zone, in our DFT code (5 atoms): 16 s on 16 vCPUs (Intel Xeon).", "HSE06 band edges of PbSe, at listed points and over the zone, in our DFT code (2 atoms): 9 s on 16 vCPUs (Intel Xeon).", "HSE06 band edges of PbSe over the zone, without and with spin–orbit coupling, each started from r²SCAN, in our DFT code (2 atoms): 41 s on 16 vCPUs (Intel Xeon)."]}